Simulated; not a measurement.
{"formula": "Ti2Rh3Sn2", "space_group": "R3m", "property": "plasma frequency and Fermi velocity", "method": {"name": "r²SCAN", "program": "The DFT code and BoltzTraP2 26.3.1", "known_error": "In our tests on 28 metals, its plasma frequencies missed the measured ones by 13% in the median and were mostly too high, most of all in the magnets Fe and FeSn, at 1.7 and 2.6 times the measured."}, "notes": ["BoltzTraP2 interpolated the bands from 169 irreducible k-points. The sums over the Fermi surface are at 300 K, without spin–orbit coupling. The plasma frequency is Drude's, unscreened. All electrons are taken to have one mean free path λ, which isn't calculated. Correlations that make electrons heavier are left out.", "These are the figures of the magnetic order that is given, and can change much with that order.", "The remaining notes are on the crystal's structure and ground state.", "The magnetic orders were compared without spin–orbit coupling, which is strong on Rh, and can change which is lowest."], "caution": "The crystal's structure or ground state is in some doubt; see the notes after the results.", "values": {"plasma_frequency_eV": 1.34, "rms_fermi_velocity_1e5_m_per_s": 1.19, "resistivity_times_mean_free_path_1e-16_ohm_m2": 35.8, "lowest_plasma_frequency_eV": 1.28, "highest_plasma_frequency_eV": 1.45, "resistivity_times_mean_free_path_along_best_axis_1e-16_ohm_m2": 29.0, "resistivity_times_mean_free_path_along_worst_axis_1e-16_ohm_m2": 40.6, "spin_polarisation_of_current_percent": 100}, "structure": {"cell": {"a": 4.397, "c": 21.418}, "sites": [["Ti", "3a", 0, 0, 0], ["Ti", "3a", 0, 0, 0.4928], ["Rh", "3a", 0, 0, 0.1237], ["Rh", "3a", 0, 0, 0.6192], ["Rh", "3a", 0, 0, 0.8712], ["Sn", "3a", 0, 0, 0.2524], ["Sn", "3a", 0, 0, 0.7425]], "relaxed_in": "r²SCAN", "starting_structure": "a guess, made by putting other elements into another crystal's structure, and relaxing or resizing it with learned potentials"}, "ground_state": {"method": "r²SCAN", "program": "dft", "energy_above_hull_meV_per_atom": 0, "magnetic_order": "ferromagnetic"}, "notes_on_the_results": {"notes": ["The plasma frequency is 1.28 eV in the ab plane and 1.45 along c, with a root mean square of 1.34.", "The resistivity times λ is 40.6 × 10⁻¹⁶ Ω m² in the ab plane and 29.0 along c, with a harmonic mean of 35.8.", "The mean plasma frequency is 1.34 eV for the majority spin and 0.02 eV for the minority spin, which add in squares. In these sums the two spins have 0.82 and 0.00 states per eV and atom. With one relaxation time, the current's spin polarisation is 100%, in favour of the majority spin.", "The remaining notes are on the crystal's structure and ground state.", "DFT often gives a metal weak moments that the real one lacks, so this one's may not be real."]}, "run_times": {"this_property": ["r²SCAN single point with band energies, 3 runs (7 atoms, 864 k-points, spin-polarised): from 17 s (bands at 88 k-points) to 32 s (bands at 320 k-points) on 16 vCPUs (AMD EPYC), summing to 71 s.", "BoltzTraP2, band interpolation and Boltzmann transport, 2 runs (7 atoms, 13 bands): 4 s (88 irreducible k-points) and 5 s (169 irreducible k-points) on 4 vCPUs (AMD EPYC).", "Together these used 20 vCPU-minutes."]}}